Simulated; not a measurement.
{"material": "Pnma PtSi(100) on Pmn2₁ Cu₂ZnSiS₄(010)", "family": "metals on semiconductors and insulators", "design": {"substrate": "Cu2ZnSiS4", "film": "PtSi", "fit": 1}, "method": "One abrupt interface between two stoichiometric slabs in vacuum, at 0 K, with the film strained to the substrate. Each crystal was relaxed beforehand in r²SCAN+rVV10 in VASP. The learned potential PET-MAD ranked its faces and endings, and with D3 chose the arrangement, and but for a ferromagnet set the film's thinning and inner displacements and each slab's far face, which DFT holds as they are. r²SCAN+rVV10 in our DFT code (PAW, 480 eV, dipole correction) relaxed up to 6 Å on each side of the interface, and the same atoms of each slab alone, for up to three pairs of endings. The values are those of the pair with the highest work of separation less what its two cuts cost in the potential. Band edges are those of the unstrained bulk crystals in HSE06, plus any spin–orbit shift from r²SCAN in VASP, lined up by the atoms' potentials in each slab's middle, and followed to the interface along any field there.", "check_against_measurements": {"summary": "The barriers were compared with published measurements on 249 pairs, whatever face was measured and with a pair's two barriers related by its measured gap, and were 0.45 eV off for electrons and 0.53 for holes (root mean square), with the largest misses on wide gaps. Their differences between two substrates under one metal beat predicting none, though for electrons only narrowly without the gaps of over 5 eV, but those between two metals on one substrate didn't: they were 0.44 eV off against 0.38, though 70% of those measured at 0.2 eV or more had the right sign. The works were compared with those of 62 pairs, mostly from liquid drops on ceramics or glass and then raised by 28% (the median by which the solid metals' calculated surface energies exceed their liquids' measured surface tensions), and were 0.76 J/m² too high on average, most of all on nitrides, SiC and diamond, and their differences were worse than predicting none (1.04 against 0.54 J/m²). The dipole is unchecked. Where two metals' barriers were calculated to differ by 0.65 eV or more, the measured difference was typically a third of that, so a ranking of metals is the calculation's, and may not hold in real contacts. The 25 electron barriers that were calculated at 0.6 eV or less, with 1.5 eV or more for holes, were 0.5 eV too low on average. About a fifth of the library was added after this comparison: most of its magnets, ordered alloys and semimetals, every crystal of over 24 atoms, and those with Pr, Nd or a noble gas. Eleven electron barriers with those metals, seven of them Cr's, were then 0.77 eV off, or 0.43 without Cr on BN, which was 2.2 eV too low. Three more were stopped unfinished.", "properties": {"electron barrier": {"bar": "missed, with an error in a change of substrate of 0.63 eV, against a bar of 0.40 and 1.31 for predicting no change", "least_change_taken_as_resolved": "0.65 eV"}, "hole barrier": {"bar": "missed, with an error in a change of substrate of 0.80 eV, against a bar of 0.40 and 1.71 for predicting no change", "least_change_taken_as_resolved": "0.8 eV"}}, "failed": {"a barrier's change between two metals on one substrate": "an error of 0.44 eV, against a bar of 0.40 and 0.38 for predicting no change", "work of separation": "an error in a change of 1.04 J/m², against a bar of 0.45 and 0.54 for predicting no change"}}, "warnings": ["Nothing tests whether the two crystals would react, or whether this interface could be grown. Other faces, endings or oxygen contents can give very different values."], "caution": "Some of these results are doubtful; see the notes after them.", "substrate": {"formula": "Cu2ZnSiS4", "space_group": "Pmn2_1", "lattice_lengths_A": [7.283, 6.384, 6.099], "face": "(010)", "cells_in_the_ending": 1, "outer_planes_before_relaxing": "Cu₂S₂, ZnSiS₂ at 1.1 Å", "hse06_gap_eV": 2.7, "spin_orbit_coupling_included": true, "bare_ionisation_energy_eV": 5.8, "bare_electron_affinity_eV": 3.1}, "film": {"formula": "PtSi", "space_group": "Pnma", "lattice_lengths_A": [5.611, 3.606, 5.932], "face": "(100)", "cells_in_the_ending": 1, "outer_planes_before_relaxing": "Si, Pt₂ at 1.0 Å, Si at 2.0 Å, Si at 2.8 Å", "bare_work_function_eV": 5.09}, "fit": "2 cells of PtSi(100) on 1 of Cu₂ZnSiS₄(010), with [001] along [001], in 44.4 Å² and 88 atoms; the film is strained by +2.8% and +1.0% in the plane and −1.8% along its normal", "values": {"electron_barrier_eV": 1.84, "hole_barrier_eV": 0.86, "work_of_separation_J_per_m2": 1.3, "shortest_distance_across_A": 2.22, "interface_dipole_eV": 0.15}, "standard_errors": {}, "definitions": {"electron_barrier_eV": "The substrate's conduction edge less the Fermi level.", "hole_barrier_eV": "The Fermi level less the substrate's valence edge.", "work_of_separation_J_per_m2": "The energy to part the interface into two relaxed slabs, with the film still strained.", "shortest_distance_across_A": "The shortest distance between an atom of the substrate and one of the film.", "interface_dipole_eV": "How far joining raises the film's levels against the substrate's, from where a common vacuum level puts them."}, "search": ["the learned potential PET-MAD, with D3's dispersion, relaxed 32 placings, and has a work of separation of 1.29 J/m² for this one", "Cu₂ZnSiS₄ ends, before relaxing and in one cell of its face, in Cu₂S₂, ZnSiS₂ at 1.1 Å", "PtSi ends, before relaxing and in one cell of its face, in Si, Pt₂ at 1.0 Å, Si at 2.0 Å, Si at 2.8 Å"], "other_endings": [], "bonding": "shortest distance across 2.22 Å (Si–S, the film's atom first); contacts within 1.17 times their covalent radii and 0.7 Å of both atoms' shortest: Si–S 4.5 per nm² at 2.22 Å, Pt–Cu 13.5 per nm² at 2.54–2.62 Å", "structure": {"cell_A": [[6.099, 0.0, 0.0], [0.0, 7.283, 0.0], [0.0, 0.0, 46.08]], "symbols": "S S Cu Cu S Si Zn S S Zn Si S Cu Cu S S S S Cu Cu S Si Zn S S Zn Si S Cu Cu S S S S Cu Cu S Si Zn S S Zn Si S Cu Cu S S Si Pt Pt Si Si Pt Pt Si Si Pt Pt Si Si Pt Pt Si Si Pt Pt Si Si Pt Pt Si Si Pt Pt Si Si Pt Pt Si Si Pt Pt Si Si Pt Pt Si", "substrate_atoms": 48, "positions_from_the_learned_potential_A": [[0.71, 1.73, 7.11], [0.71, 5.56, 7.11], [2.79, 1.82, 7.8], [2.79, 5.46, 7.81], [4.01, 7.28, 8.13], [0.08, 0.0, 8.2], [0.13, 3.65, 8.34], [3.85, 3.64, 8.47], [0.76, 0.0, 10.25], [3.09, 0.0, 10.29], [3.1, 3.64, 10.48], [0.96, 3.64, 10.52], [6.09, 1.79, 11.43], [6.09, 5.5, 11.43], [3.83, 1.9, 11.49], [3.83, 5.39, 11.49], [0.77, 1.73, 13.59], [0.77, 5.55, 13.59], [3.03, 1.84, 13.64], [3.03, 5.44, 13.64], [4.0, 0.0, 14.57], [0.05, 0.0, 14.64], [0.04, 3.64, 14.76], [3.8, 3.64, 14.81], [0.75, 0.0, 16.65], [3.09, 0.0, 16.7], [3.09, 3.64, 16.82], [0.95, 3.64, 16.88], [6.08, 1.8, 17.82], [6.08, 5.48, 17.82], [3.82, 1.91, 17.87], [3.82, 5.37, 17.87], [0.74, 1.71, 19.99], [0.74, 5.55, 20.0], [3.0, 1.81, 19.99], [3.0, 5.44, 20.0], [4.0, 7.27, 20.92], [0.04, 7.28, 21.09], [0.04, 3.61, 21.17], [3.79, 3.62, 21.12], [0.77, 0.14, 23.07], [3.03, 7.27, 22.99], [3.05, 3.65, 23.1], [0.99, 3.8, 23.26], [0.41, 3.48, 25.4], [0.39, 7.19, 25.32], [4.02, 1.92, 24.0], [4.04, 5.37, 24.0], [4.64, 3.56, 38.97], [5.95, 5.38, 38.15], [2.4, 3.56, 38.06], [3.65, 5.38, 37.21], [0.56, 3.57, 36.46], [5.28, 5.39, 35.36], [2.88, 3.57, 35.28], [1.52, 5.38, 34.41], [4.62, 3.57, 33.6], [5.97, 5.38, 32.62], [2.27, 3.56, 32.57], [3.63, 5.37, 31.59], [0.61, 3.56, 30.82], [5.36, 5.38, 29.9], [2.94, 3.56, 29.85], [1.57, 5.39, 28.81], [4.62, 3.55, 28.02], [5.87, 5.38, 27.13], [2.35, 3.56, 27.09], [3.6, 5.37, 26.18], [4.64, 7.2, 38.97], [5.95, 1.74, 38.15], [2.4, 7.2, 38.06], [3.65, 1.74, 37.21], [0.56, 7.21, 36.46], [5.28, 1.75, 35.36], [2.88, 7.21, 35.28], [1.52, 1.74, 34.41], [4.62, 7.21, 33.6], [5.97, 1.74, 32.62], [2.27, 7.2, 32.57], [3.63, 1.73, 31.59], [0.61, 7.2, 30.82], [5.36, 1.74, 29.91], [2.94, 7.2, 29.82], [1.57, 1.73, 28.81], [4.59, 7.18, 28.0], [5.86, 1.71, 27.15], [2.33, 7.2, 27.02], [3.6, 1.77, 26.18]], "relaxed_positions_A": [[0.71, 1.73, 7.11], [0.71, 5.56, 7.11], [2.79, 1.82, 7.8], [2.79, 5.46, 7.81], [4.01, 7.28, 8.13], [0.08, 0.0, 8.2], [0.13, 3.65, 8.34], [3.85, 3.64, 8.47], [0.76, 0.0, 10.25], [3.09, 0.0, 10.29], [3.1, 3.64, 10.48], [0.96, 3.64, 10.52], [6.09, 1.79, 11.43], [6.09, 5.5, 11.43], [3.83, 1.9, 11.49], [3.83, 5.39, 11.49], [0.77, 1.73, 13.59], [0.77, 5.55, 13.59], [3.03, 1.84, 13.64], [3.03, 5.44, 13.64], [4.0, 0.0, 14.57], [0.05, 0.0, 14.64], [0.04, 3.64, 14.76], [3.8, 3.64, 14.81], [0.75, 0.0, 16.65], [3.09, 0.0, 16.7], [3.09, 3.64, 16.82], [0.95, 3.64, 16.88], [6.08, 1.8, 17.82], [6.08, 5.48, 17.82], [3.82, 1.91, 17.87], [3.82, 5.37, 17.87], [0.72, 1.71, 20.0], [0.72, 5.54, 20.01], [2.97, 1.8, 19.98], [2.97, 5.45, 19.99], [3.97, 7.27, 20.92], [0.02, 7.27, 21.11], [-0.02, 3.62, 21.17], [3.74, 3.62, 21.11], [0.72, 0.04, 23.11], [2.97, 7.26, 22.98], [2.98, 3.62, 23.1], [0.92, 3.68, 23.29], [0.5, 3.55, 25.45], [0.41, 7.22, 25.37], [3.98, 1.9, 23.96], [3.99, 5.34, 23.96], [4.68, 3.58, 38.96], [5.99, 5.4, 38.14], [2.44, 3.58, 38.04], [3.69, 5.4, 37.2], [0.6, 3.59, 36.45], [5.32, 5.42, 35.34], [2.92, 3.59, 35.27], [1.56, 5.41, 34.4], [4.66, 3.59, 33.58], [6.01, 5.4, 32.61], [2.31, 3.59, 32.56], [3.67, 5.39, 31.58], [0.67, 3.57, 30.77], [5.42, 5.39, 29.93], [3.01, 3.57, 29.87], [1.63, 5.4, 28.76], [4.67, 3.58, 28.0], [5.87, 5.41, 27.16], [2.41, 3.59, 27.12], [3.62, 5.39, 26.15], [4.68, 7.23, 38.96], [5.99, 1.76, 38.14], [2.44, 7.22, 38.04], [3.69, 1.76, 37.2], [0.6, 7.23, 36.45], [5.32, 1.77, 35.34], [2.92, 7.23, 35.27], [1.56, 1.77, 34.4], [4.66, 7.23, 33.58], [6.01, 1.76, 32.61], [2.31, 7.23, 32.56], [3.67, 1.75, 31.58], [0.66, 7.21, 30.77], [5.42, 1.75, 29.93], [3.01, 7.21, 29.84], [1.63, 1.75, 28.76], [4.63, 7.22, 27.98], [5.87, 1.75, 27.16], [2.38, 7.23, 27.05], [3.62, 1.79, 26.14]], "largest_force_eV_per_A": 0.04}, "notes_on_the_results": {"known_limit": "The crystals have begun to react or mix, which the values include, where atoms have lost at least half of their shortest bonds to their own crystal and are bonded to the other: 2 Cu of Cu₂ZnSiS₄ (from S to Pt). Against measurements of liquid metals on crystals with a gap, this method's works of separation did worse than predicting no change. They are those of ideal, clean faces, and can be many times the measured ones, above all on diamond, SiC and nitrides.", "warnings": ["The interface has rearranged, moving an atom of Cu in Cu₂ZnSiS₄ by 2.2 Å. The work includes that, and another search could end elsewhere."]}, "run_times": ["structure search with the learned potential PET-MAD and D3 (88 atoms): 221 s on 16 vCPUs (AMD EPYC).", "r²SCAN+rVV10 potentials and edges of a bulk crystal in our DFT code (16 atoms): 27 s on 16 vCPUs (AMD EPYC).", "HSE06 band edges of a bulk crystal in our DFT code (16 atoms): 15 s on 16 vCPUs (AMD EPYC).", "r²SCAN+rVV10 relaxation of a slab in our DFT code, 3 runs (40 to 88 atoms): 36 to 140 s each on 16 vCPUs (AMD EPYC).", "r²SCAN+rVV10 single point of a slab in our DFT code, 3 runs (40 to 88 atoms): 67 to 193 s each on 16 vCPUs (AMD EPYC, Intel Xeon)."]}